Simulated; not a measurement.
{"series": "Thermal ALD from NiCp(NO) and AlCl3 and then H2", "what_changes": "the film or its face", "about": "These values are gathered from the members' own records, and the series may have further members that aren't given here. A pair of members is compared in the methods that have both. The methods disagree on it if two put it in opposite orders, each by more than any stated margin, and it's otherwise too close to tell if one is within that margin. Signs are counted likewise. A percentage is null where the mean size is within the margin. Agreement between methods doesn't show that they're right.", "quantities": [{"quantity": "the lowest temperature at which the precursor by itself goes on depositing its metal, or a carbide, nitride, oxide or phosphide of it, in K", "methods_and_checks": ["Our own mean-field simulations of thermal ALD on one face of the film, every 25 °C from 50 to 650 °C, with rate constants from plane-wave DFT: rev-vdW-DF2's structures and vibrations, and each functional's single points. Doses are 10 Pa of the precursor for 2 s and 100 Pa of each co-reactant for 10 s. optB88-vdW is close kin to rev-vdW-DF2, and RPBE has no dispersion, which can give a molecule a false barrier to landing. The model has only the film's own surface and buries free carbon only where a quantity says so, so it can miss the decomposition that ends a real window. It assumes that by-products never return, so that an uphill cycle can run, that a dose of Si or B limits itself, and that just one layer of a compound film can react in a cycle, and mixes freely. It also assumes that H and a co-reactant's own species don't crowd the precursor's, though in DFT's layers they do. Many windows rest on that, so a note gives rev-vdW-DF2's value with shared crowding where it differs. Each cycle has its own list of steps, whose choice can change a carbon-bearing precursor's growth hundreds of times, and decide whether there is any. A full layer can jam, since a step's products need their whole size in it, which can give a false lack of growth. Growth can be very sensitive to those sizes: making one residue 7% smaller cut one cycle's a hundredfold, and giving fragments that differ only in H their own sizes, in place of one, moved some onsets by over 200 K, in several functionals alike. Growth counts as the film's where it's near its composition, the precursor doesn't go on depositing with its residues, and no one foreign solid stays favoured, with over one atom a nm² of its foreign elements on the face, through all the doses (in unlimited growth, the precursor's) of the last cycle, or of most of the last ones where they swing. One usually is after some dose, so a real film may be impure. Growth doesn't count as self-limited where a longer dose of the precursor, or of a co-reactant with Al or Zn, was found to raise the deposit steeply, to several layers. All four functionals put every checked deposition from a halide, a carbonyl or RuO4 too far uphill, by about half of its enthalpy's mean size, so a lack of growth, or etching, may be false even where they agree. This model missed our pass mark against published processes (70% of each outcome right, and temperatures within 50 K, better than guessing their median and 75% in order). So did an earlier version, whose cases guided its changes. It ran at its own doses, on flat faces, and is fitted to no case, but wasn't built blind to any. Growth counted, self-limited or not, at any temperature that the paper tried, unless one foreign solid stayed favoured. The figures are rev-vdW-DF2's. Its new cases are too few for a pass. Of 6 processes that grew the metal, it grew it in 3, but all of those are just old cases with one more dose. In 6 that grew an oxide or a nitride, it grew no metal, but nothing else either. For 7 precursors, its temperatures of decomposition were a mean 219 K from the published ones (42% of the absolute temperature; +162 K with its sign), or 120 K (23%; +40 K) if their carbon can become graphite, against 85 K for guessing their median. Many of the published ones are only upper bounds, and one is disputed. On the old cases, which are no test of the changes, it grew the metal in 19 of the 24 that did (RPBE in 4, and rev-vdW-DF2 in 2 if every adsorbate crowds every other), and wrongly in 3 of the 11 that didn't. It was off by 78 K (16%; +58 K) in 18 lowest reported temperatures of growth, against 47 K for guessing, and by 267 K (50%; +255 K) in 8 of decomposition, or 126 K (24%; +37 K) with graphite, against 86 K. Temperatures outside 50 to 650 °C count as those ends, and without graphite 9 of the 15 precursors didn't decompose below 650 °C. Most of the processes that grew the metal burn the ligands of Ru, Rh or Ir, and none confirms the model's growth from a chloride, or of a silicide or an aluminide. The model also missed our pass mark on published processes for Co, Cu, Ni, Pt, W and four nitrides, with no silicide or aluminide among them. They were listed beforehand, but the model was then changed after runs on closely related cycles, and a few weren't calculated. In rev-vdW-DF2 it grew the metal in 13 of 15 that did (7 if every adsorbate crowds every other, and 4 in RPBE), though two of those were only a Cu precursor's own decomposition. The count stayed at 13 until more of nitrogen's steps were added, which made it 14, but that came after these results had been seen, so the gain is no test. It grew the metal in just 2 of 12 more that had been set aside as poorer tests. It grew a conducting nitride in 2 of 10 that did, and only from 450 °C. Of 28 that gave an oxide, another nitride or nothing, it wrongly grew the conductor in 11 (4 with that crowding), and nothing in 14. With O₂ or O₃ as the only co-reactant, all 12 processes of Co, Cu, Ni and W really gave oxides, but it gave the metal in 7. It was off by a mean 122 K (23% of the absolute temperature; +89 K with its sign) in 11 lowest reported temperatures of growth, most of all on the nitrides, against 79 K for guessing their median. In 11 temperatures of decomposition, many only bounds and none on Cu or Ni, it was off by 264 K (51%; +264 K), or 135 K (26%; +84 K) with graphite, against 66 K. Those figures count as 650 °C the 2 that didn't grow below that, and the 7 that didn't decompose (1 with graphite)."], "members": [{"member": "NiAl(100)", "note": "No temperature can be given in r²SCAN+rVV10 and optB88-vdW. With shared crowding, none. Any metal from the precursor by itself grows at this compound face's rates, though it would soon cover the face, so such growth may be false. As the precursor lands, a ligand already lets go of much of its hold on the metal, so its binding includes that, and its first barriers aren't those of the whole molecule. Whether a search finds such a form is partly chance, and can make similar precursors' binding differ by over 2 eV. The precursor's carbon has no sink in the model's main runs, so any that stays shuts the face, and limits the growth by assumption. A lack of deposition by the precursor alone, or a window's upper end, is therefore no sign that it's stable. In the other limit, if its carbon can also become graphite with no barrier, which may be too easy, the precursor alone still stops up to 650 °C in rev-vdW-DF2. Other residues, or fragments that don't reach bare C, can still shut the face, so that is no sign of stability either. Near or below the simulated amounts of O*, DFT's layers rebuild the face or react, so their saturation is unsure, and a real face may go on reacting.", "rev-vdW-DF2": 898.0, "RPBE": 923.0}, {"member": "NiAl(110)", "note": "No temperature can be given in rev-vdW-DF2, r²SCAN+rVV10, optB88-vdW and RPBE. The precursor's carbon has no sink in the model's main runs, so any that stays shuts the face, and limits the growth by assumption. A lack of deposition by the precursor alone, or a window's upper end, is therefore no sign that it's stable. In the other limit, if its carbon can also become graphite with no barrier, which may be too easy, the precursor alone still stops up to 650 °C in rev-vdW-DF2. Other residues, or fragments that don't reach bare C, can still shut the face, so that is no sign of stability either. Near or below the simulated amounts of O*, DFT's layers rebuild the face or react, so their saturation is unsure, and a real face may go on reacting."}, {"member": "Ni₂Al₃(10-11)", "note": "No temperature can be given in rev-vdW-DF2, r²SCAN+rVV10 and optB88-vdW. Any metal from the precursor by itself grows at this compound face's rates, though it would soon cover the face, so such growth may be false. The precursor's carbon has no sink in the model's main runs, so any that stays shuts the face, and limits the growth by assumption. A lack of deposition by the precursor alone, or a window's upper end, is therefore no sign that it's stable. In the other limit, if its carbon can also become graphite with no barrier, which may be too easy, the precursor alone still stops up to 650 °C in rev-vdW-DF2. Other residues, or fragments that don't reach bare C, can still shut the face, so that is no sign of stability either. Near or below the simulated amounts of O*, DFT's layers rebuild the face or react, so their saturation is unsure, and a real face may go on reacting.", "RPBE": 923.0}]}, {"quantity": "the lowest temperature at which one dose of the precursor by itself leaves a C atom a nm² in broken ligands, in K", "methods_and_checks": ["Our own mean-field simulations of thermal ALD on one face of the film, every 25 °C from 50 to 650 °C, with rate constants from plane-wave DFT: rev-vdW-DF2's structures and vibrations, and each functional's single points. Doses are 10 Pa of the precursor for 2 s and 100 Pa of each co-reactant for 10 s. optB88-vdW is close kin to rev-vdW-DF2, and RPBE has no dispersion, which can give a molecule a false barrier to landing. The model has only the film's own surface and buries free carbon only where a quantity says so, so it can miss the decomposition that ends a real window. It assumes that by-products never return, so that an uphill cycle can run, that a dose of Si or B limits itself, and that just one layer of a compound film can react in a cycle, and mixes freely. It also assumes that H and a co-reactant's own species don't crowd the precursor's, though in DFT's layers they do. Many windows rest on that, so a note gives rev-vdW-DF2's value with shared crowding where it differs. Each cycle has its own list of steps, whose choice can change a carbon-bearing precursor's growth hundreds of times, and decide whether there is any. A full layer can jam, since a step's products need their whole size in it, which can give a false lack of growth. Growth can be very sensitive to those sizes: making one residue 7% smaller cut one cycle's a hundredfold, and giving fragments that differ only in H their own sizes, in place of one, moved some onsets by over 200 K, in several functionals alike. Growth counts as the film's where it's near its composition, the precursor doesn't go on depositing with its residues, and no one foreign solid stays favoured, with over one atom a nm² of its foreign elements on the face, through all the doses (in unlimited growth, the precursor's) of the last cycle, or of most of the last ones where they swing. One usually is after some dose, so a real film may be impure. Growth doesn't count as self-limited where a longer dose of the precursor, or of a co-reactant with Al or Zn, was found to raise the deposit steeply, to several layers. All four functionals put every checked deposition from a halide, a carbonyl or RuO4 too far uphill, by about half of its enthalpy's mean size, so a lack of growth, or etching, may be false even where they agree. This model missed our pass mark against published processes (70% of each outcome right, and temperatures within 50 K, better than guessing their median and 75% in order). So did an earlier version, whose cases guided its changes. It ran at its own doses, on flat faces, and is fitted to no case, but wasn't built blind to any. Growth counted, self-limited or not, at any temperature that the paper tried, unless one foreign solid stayed favoured. The figures are rev-vdW-DF2's. Its new cases are too few for a pass. Of 6 processes that grew the metal, it grew it in 3, but all of those are just old cases with one more dose. In 6 that grew an oxide or a nitride, it grew no metal, but nothing else either. For 7 precursors, its temperatures of decomposition were a mean 219 K from the published ones (42% of the absolute temperature; +162 K with its sign), or 120 K (23%; +40 K) if their carbon can become graphite, against 85 K for guessing their median. Many of the published ones are only upper bounds, and one is disputed. On the old cases, which are no test of the changes, it grew the metal in 19 of the 24 that did (RPBE in 4, and rev-vdW-DF2 in 2 if every adsorbate crowds every other), and wrongly in 3 of the 11 that didn't. It was off by 78 K (16%; +58 K) in 18 lowest reported temperatures of growth, against 47 K for guessing, and by 267 K (50%; +255 K) in 8 of decomposition, or 126 K (24%; +37 K) with graphite, against 86 K. Temperatures outside 50 to 650 °C count as those ends, and without graphite 9 of the 15 precursors didn't decompose below 650 °C. Most of the processes that grew the metal burn the ligands of Ru, Rh or Ir, and none confirms the model's growth from a chloride, or of a silicide or an aluminide. The model also missed our pass mark on published processes for Co, Cu, Ni, Pt, W and four nitrides, with no silicide or aluminide among them. They were listed beforehand, but the model was then changed after runs on closely related cycles, and a few weren't calculated. In rev-vdW-DF2 it grew the metal in 13 of 15 that did (7 if every adsorbate crowds every other, and 4 in RPBE), though two of those were only a Cu precursor's own decomposition. The count stayed at 13 until more of nitrogen's steps were added, which made it 14, but that came after these results had been seen, so the gain is no test. It grew the metal in just 2 of 12 more that had been set aside as poorer tests. It grew a conducting nitride in 2 of 10 that did, and only from 450 °C. Of 28 that gave an oxide, another nitride or nothing, it wrongly grew the conductor in 11 (4 with that crowding), and nothing in 14. With O₂ or O₃ as the only co-reactant, all 12 processes of Co, Cu, Ni and W really gave oxides, but it gave the metal in 7. It was off by a mean 122 K (23% of the absolute temperature; +89 K with its sign) in 11 lowest reported temperatures of growth, most of all on the nitrides, against 79 K for guessing their median. In 11 temperatures of decomposition, many only bounds and none on Cu or Ni, it was off by 264 K (51%; +264 K), or 135 K (26%; +84 K) with graphite, against 66 K. Those figures count as 650 °C the 2 that didn't grow below that, and the 7 that didn't decompose (1 with graphite)."], "members": [{"member": "NiAl(100)", "note": "With shared crowding, 448 K. Any metal from the precursor by itself grows at this compound face's rates, though it would soon cover the face, so such growth may be false. As the precursor lands, a ligand already lets go of much of its hold on the metal, so its binding includes that, and its first barriers aren't those of the whole molecule. Whether a search finds such a form is partly chance, and can make similar precursors' binding differ by over 2 eV. The precursor's carbon has no sink in the model's main runs, so any that stays shuts the face, and limits the growth by assumption. A lack of deposition by the precursor alone, or a window's upper end, is therefore no sign that it's stable. In the other limit, if its carbon can also become graphite with no barrier, which may be too easy, the precursor alone still stops up to 650 °C in rev-vdW-DF2. Other residues, or fragments that don't reach bare C, can still shut the face, so that is no sign of stability either. Near or below the simulated amounts of O*, DFT's layers rebuild the face or react, so their saturation is unsure, and a real face may go on reacting.", "rev-vdW-DF2": 698.0, "r²SCAN+rVV10": 498.0, "optB88-vdW": 848.0, "RPBE": 798.0}, {"member": "NiAl(110)", "note": "The precursor's carbon has no sink in the model's main runs, so any that stays shuts the face, and limits the growth by assumption. A lack of deposition by the precursor alone, or a window's upper end, is therefore no sign that it's stable. In the other limit, if its carbon can also become graphite with no barrier, which may be too easy, the precursor alone still stops up to 650 °C in rev-vdW-DF2. Other residues, or fragments that don't reach bare C, can still shut the face, so that is no sign of stability either. Near or below the simulated amounts of O*, DFT's layers rebuild the face or react, so their saturation is unsure, and a real face may go on reacting.", "rev-vdW-DF2": 598.0, "r²SCAN+rVV10": 623.0, "optB88-vdW": 598.0, "RPBE": 698.0}, {"member": "Ni₂Al₃(10-11)", "note": "Any metal from the precursor by itself grows at this compound face's rates, though it would soon cover the face, so such growth may be false. The precursor's carbon has no sink in the model's main runs, so any that stays shuts the face, and limits the growth by assumption. A lack of deposition by the precursor alone, or a window's upper end, is therefore no sign that it's stable. In the other limit, if its carbon can also become graphite with no barrier, which may be too easy, the precursor alone still stops up to 650 °C in rev-vdW-DF2. Other residues, or fragments that don't reach bare C, can still shut the face, so that is no sign of stability either. Near or below the simulated amounts of O*, DFT's layers rebuild the face or react, so their saturation is unsure, and a real face may go on reacting.", "rev-vdW-DF2": 498.0, "r²SCAN+rVV10": 548.0, "optB88-vdW": 523.0, "RPBE": 548.0}], "agreement": {"margin": 25.0, "all methods but RPBE": {"on_each_member's_sign": {"agree": 3, "disagree": 0}, "on_each_pair's_order": {"agree": 1, "disagree": 2}}, "all methods": {"on_each_member's_sign": {"agree": 3, "disagree": 0}, "on_each_pair's_order": {"agree": 1, "disagree": 2}}, "r²SCAN+rVV10 against rev-vdW-DF2": {"on_each_member's_sign": {"agree": 3, "disagree": 0}, "on_each_pair's_order": {"agree": 1, "disagree": 2}, "mean_difference": -41.7, "mean_absolute_difference_as_percent_of_the_mean_size": 15.3, "mean_absolute_difference_in_changes_between_members_as_percent_of_their_mean_size": 125.0}, "optB88-vdW against rev-vdW-DF2": {"on_each_member's_sign": {"agree": 3, "disagree": 0}, "on_each_pair's_order": {"agree": 3, "disagree": 0}, "mean_difference": 58.3, "mean_absolute_difference_as_percent_of_the_mean_size": 9.8, "mean_absolute_difference_in_changes_between_members_as_percent_of_their_mean_size": 75.0}, "RPBE against rev-vdW-DF2": {"on_each_member's_sign": {"agree": 3, "disagree": 0}, "on_each_pair's_order": {"agree": 3, "disagree": 0}, "mean_difference": 83.3, "mean_absolute_difference_as_percent_of_the_mean_size": 13.9, "mean_absolute_difference_in_changes_between_members_as_percent_of_their_mean_size": 25.0}}}, {"quantity": "the width of the film's window of self-limited growth up to 400 °C, in K (25 for each temperature in it)", "methods_and_checks": ["Our own mean-field simulations of thermal ALD on one face of the film, every 25 °C from 50 to 650 °C, with rate constants from plane-wave DFT: rev-vdW-DF2's structures and vibrations, and each functional's single points. Doses are 10 Pa of the precursor for 2 s and 100 Pa of each co-reactant for 10 s. optB88-vdW is close kin to rev-vdW-DF2, and RPBE has no dispersion, which can give a molecule a false barrier to landing. The model has only the film's own surface and buries free carbon only where a quantity says so, so it can miss the decomposition that ends a real window. It assumes that by-products never return, so that an uphill cycle can run, that a dose of Si or B limits itself, and that just one layer of a compound film can react in a cycle, and mixes freely. It also assumes that H and a co-reactant's own species don't crowd the precursor's, though in DFT's layers they do. Many windows rest on that, so a note gives rev-vdW-DF2's value with shared crowding where it differs. Each cycle has its own list of steps, whose choice can change a carbon-bearing precursor's growth hundreds of times, and decide whether there is any. A full layer can jam, since a step's products need their whole size in it, which can give a false lack of growth. Growth can be very sensitive to those sizes: making one residue 7% smaller cut one cycle's a hundredfold, and giving fragments that differ only in H their own sizes, in place of one, moved some onsets by over 200 K, in several functionals alike. Growth counts as the film's where it's near its composition, the precursor doesn't go on depositing with its residues, and no one foreign solid stays favoured, with over one atom a nm² of its foreign elements on the face, through all the doses (in unlimited growth, the precursor's) of the last cycle, or of most of the last ones where they swing. One usually is after some dose, so a real film may be impure. Growth doesn't count as self-limited where a longer dose of the precursor, or of a co-reactant with Al or Zn, was found to raise the deposit steeply, to several layers. All four functionals put every checked deposition from a halide, a carbonyl or RuO4 too far uphill, by about half of its enthalpy's mean size, so a lack of growth, or etching, may be false even where they agree. This model missed our pass mark against published processes (70% of each outcome right, and temperatures within 50 K, better than guessing their median and 75% in order). So did an earlier version, whose cases guided its changes. It ran at its own doses, on flat faces, and is fitted to no case, but wasn't built blind to any. Growth counted, self-limited or not, at any temperature that the paper tried, unless one foreign solid stayed favoured. The figures are rev-vdW-DF2's. Its new cases are too few for a pass. Of 6 processes that grew the metal, it grew it in 3, but all of those are just old cases with one more dose. In 6 that grew an oxide or a nitride, it grew no metal, but nothing else either. For 7 precursors, its temperatures of decomposition were a mean 219 K from the published ones (42% of the absolute temperature; +162 K with its sign), or 120 K (23%; +40 K) if their carbon can become graphite, against 85 K for guessing their median. Many of the published ones are only upper bounds, and one is disputed. On the old cases, which are no test of the changes, it grew the metal in 19 of the 24 that did (RPBE in 4, and rev-vdW-DF2 in 2 if every adsorbate crowds every other), and wrongly in 3 of the 11 that didn't. It was off by 78 K (16%; +58 K) in 18 lowest reported temperatures of growth, against 47 K for guessing, and by 267 K (50%; +255 K) in 8 of decomposition, or 126 K (24%; +37 K) with graphite, against 86 K. Temperatures outside 50 to 650 °C count as those ends, and without graphite 9 of the 15 precursors didn't decompose below 650 °C. Most of the processes that grew the metal burn the ligands of Ru, Rh or Ir, and none confirms the model's growth from a chloride, or of a silicide or an aluminide. The model also missed our pass mark on published processes for Co, Cu, Ni, Pt, W and four nitrides, with no silicide or aluminide among them. They were listed beforehand, but the model was then changed after runs on closely related cycles, and a few weren't calculated. In rev-vdW-DF2 it grew the metal in 13 of 15 that did (7 if every adsorbate crowds every other, and 4 in RPBE), though two of those were only a Cu precursor's own decomposition. The count stayed at 13 until more of nitrogen's steps were added, which made it 14, but that came after these results had been seen, so the gain is no test. It grew the metal in just 2 of 12 more that had been set aside as poorer tests. It grew a conducting nitride in 2 of 10 that did, and only from 450 °C. Of 28 that gave an oxide, another nitride or nothing, it wrongly grew the conductor in 11 (4 with that crowding), and nothing in 14. With O₂ or O₃ as the only co-reactant, all 12 processes of Co, Cu, Ni and W really gave oxides, but it gave the metal in 7. It was off by a mean 122 K (23% of the absolute temperature; +89 K with its sign) in 11 lowest reported temperatures of growth, most of all on the nitrides, against 79 K for guessing their median. In 11 temperatures of decomposition, many only bounds and none on Cu or Ni, it was off by 264 K (51%; +264 K), or 135 K (26%; +84 K) with graphite, against 66 K. Those figures count as 650 °C the 2 that didn't grow below that, and the 7 that didn't decompose (1 with graphite)."], "members": [{"member": "NiAl(100)", "note": "Any metal from the precursor by itself grows at this compound face's rates, though it would soon cover the face, so such growth may be false. As the precursor lands, a ligand already lets go of much of its hold on the metal, so its binding includes that, and its first barriers aren't those of the whole molecule. Whether a search finds such a form is partly chance, and can make similar precursors' binding differ by over 2 eV. The precursor's carbon has no sink in the model's main runs, so any that stays shuts the face, and limits the growth by assumption. A lack of deposition by the precursor alone, or a window's upper end, is therefore no sign that it's stable. In the other limit, if its carbon can also become graphite with no barrier, which may be too easy, the precursor alone still stops up to 650 °C in rev-vdW-DF2. Other residues, or fragments that don't reach bare C, can still shut the face, so that is no sign of stability either. Near or below the simulated amounts of O*, DFT's layers rebuild the face or react, so their saturation is unsure, and a real face may go on reacting.", "rev-vdW-DF2": 0.0, "r²SCAN+rVV10": 0.0, "optB88-vdW": 0.0, "RPBE": 0.0}, {"member": "NiAl(110)", "note": "The precursor's carbon has no sink in the model's main runs, so any that stays shuts the face, and limits the growth by assumption. A lack of deposition by the precursor alone, or a window's upper end, is therefore no sign that it's stable. In the other limit, if its carbon can also become graphite with no barrier, which may be too easy, the precursor alone still stops up to 650 °C in rev-vdW-DF2. Other residues, or fragments that don't reach bare C, can still shut the face, so that is no sign of stability either. In rev-vdW-DF2 at 375 °C a dose converts or removes nearly all of the main solid in the one layer within reach, so with a deeper reach it might go on. Near or below the simulated amounts of O*, DFT's layers rebuild the face or react, so their saturation is unsure, and a real face may go on reacting.", "rev-vdW-DF2": 0.0, "r²SCAN+rVV10": 0.0, "optB88-vdW": 0.0, "RPBE": 0.0}, {"member": "Ni₂Al₃(10-11)", "note": "Any metal from the precursor by itself grows at this compound face's rates, though it would soon cover the face, so such growth may be false. The precursor's carbon has no sink in the model's main runs, so any that stays shuts the face, and limits the growth by assumption. A lack of deposition by the precursor alone, or a window's upper end, is therefore no sign that it's stable. In the other limit, if its carbon can also become graphite with no barrier, which may be too easy, the precursor alone still stops up to 650 °C in rev-vdW-DF2. Other residues, or fragments that don't reach bare C, can still shut the face, so that is no sign of stability either. Near or below the simulated amounts of O*, DFT's layers rebuild the face or react, so their saturation is unsure, and a real face may go on reacting.", "rev-vdW-DF2": 0.0, "r²SCAN+rVV10": 0.0, "optB88-vdW": 0.0, "RPBE": 0.0}], "agreement": {"margin": 25.0, "all methods but RPBE": {"on_each_member's_sign": {"agree": 0, "disagree": 0, "too_close_to_tell": 3}, "on_each_pair's_order": {"agree": 0, "disagree": 0, "too_close_to_tell": 3}}, "all methods": {"on_each_member's_sign": {"agree": 0, "disagree": 0, "too_close_to_tell": 3}, "on_each_pair's_order": {"agree": 0, "disagree": 0, "too_close_to_tell": 3}}, "r²SCAN+rVV10 against rev-vdW-DF2": {"on_each_member's_sign": {"agree": 0, "disagree": 0, "too_close_to_tell": 3}, "on_each_pair's_order": {"agree": 0, "disagree": 0, "too_close_to_tell": 3}, "mean_difference": 0.0, "mean_absolute_difference_as_percent_of_the_mean_size": null, "mean_absolute_difference_in_changes_between_members_as_percent_of_their_mean_size": null}, "optB88-vdW against rev-vdW-DF2": {"on_each_member's_sign": {"agree": 0, "disagree": 0, "too_close_to_tell": 3}, "on_each_pair's_order": {"agree": 0, "disagree": 0, "too_close_to_tell": 3}, "mean_difference": 0.0, "mean_absolute_difference_as_percent_of_the_mean_size": null, "mean_absolute_difference_in_changes_between_members_as_percent_of_their_mean_size": null}, "RPBE against rev-vdW-DF2": {"on_each_member's_sign": {"agree": 0, "disagree": 0, "too_close_to_tell": 3}, "on_each_pair's_order": {"agree": 0, "disagree": 0, "too_close_to_tell": 3}, "mean_difference": 0.0, "mean_absolute_difference_as_percent_of_the_mean_size": null, "mean_absolute_difference_in_changes_between_members_as_percent_of_their_mean_size": null}}}]}